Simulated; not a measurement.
{"material": "Immm Na₂PtO₂(011) on P-4m2 InGaAs₂(100) [zincblende (110)]", "family": "junctions of semiconductors and insulators", "design": {"substrate": "InGaAs2", "film": "Na2PtO2", "fit": 1}, "method": "One abrupt interface between two stoichiometric slabs in vacuum, at 0 K, with the film strained to the substrate. Indices are on the axes of each space group's standard setting. Each crystal was relaxed beforehand in r²SCAN+rVV10 in VASP. The learned potential PET-MAD ranked its faces and endings, and with D3 chose the arrangement, and but for magnetic metals and some other magnets set the film's thinning and inner displacements and each slab's far face, which DFT holds as they are. r²SCAN+rVV10 in our DFT code (PAW, 480 eV, dipole correction) relaxed up to 6 Å on each side of the interface, and the same atoms of each slab alone, for up to three pairs of endings. The values are those of the pair with the highest work of separation less the cost of its two cuts, which is the potential's less what the bare slabs gain in DFT. Band edges are those of the unstrained bulk crystals in HSE06, plus any spin–orbit shift from r²SCAN in VASP, lined up by the atoms' potentials in each slab's middle, and followed to the interface along any field there.", "check_against_measurements": {"summary": "The valence offsets were compared with published measurements on 103 pairs, whatever face was measured, and the conduction offsets on 40, many of them derived from measured gaps. They were 0.91 and 0.93 eV off (root mean square). Half of the valence offsets were within 0.38 eV, but 19 missed by over 1 eV, and the worst by 3.9 eV. Sorted afterwards, those with a face that is said to be made neutral by a partly filled plane, or with a warning of a field, did no better than predicting no change, and those with a gap of over 6 eV were about 1.2 eV off. The work and the dipole are unchecked. About a fifth of the library was added after this comparison: most of its magnets, ordered alloys and semimetals, every crystal of over 24 atoms, and those with Pr, Nd or a noble gas.", "properties": {"valence offset": {"bar": "missed, with a mean error in a change of 0.92 eV, against a bar of 0.35 and 1.76 for predicting no change", "least_change_taken_as_resolved": "0.95 eV"}, "conduction offset": {"bar": "missed, with a mean error in a change of 0.70 eV, against a bar of 0.35 and 1.42 for predicting no change", "least_change_taken_as_resolved": "0.95 eV"}}}, "known_limit": "Our DFT code often warns that a k-mesh, which is shifted off Γ, lacks the crystal's symmetry. For 107 bulk crystals with that warning, the HSE06 gaps were within 0.1 eV of VASP's. Its effect on the slabs is untested.", "warnings": ["Under this face, InGaAs₂'s ordered cell has planes with unlike shares of In and Ga, where a random alloy's are alike. So its bare levels and the values belong to this ordering and ending, and needn't be the alloy's.", "InGaAs₂ is a small ordered cell, which stands for a crystal whose mixed atoms are usually disordered. Its gap and band edges may differ from a random one's by a few tenths of an eV.", "Nothing tests how far the two crystals would react in time, or whether this interface could be grown. Other faces, endings or oxygen contents can give very different values."], "caution": "Some of these results are doubtful; see the notes after them.", "substrate": {"formula": "InGaAs2", "space_group": "P-4m2", "lattice_lengths_A": [4.129, 4.129, 5.929], "face": "(100)", "cells_in_the_ending": 1, "outer_planes_before_relaxing": "InAs, GaAs at 2.1 Å", "on_the_relaxed_bare_face": "each element's outermost atom lies at a depth of 0.0 Å for As, 0.6 Å for In and 2.2 Å for Ga", "hse06_gap_eV": 0.56, "r2scan_rvv10_gap_without_spin_orbit_coupling_eV": 0.33, "spin_orbit_coupling_included": true, "bare_ionisation_energy_eV": 4.94, "bare_electron_affinity_eV": 4.38}, "film": {"formula": "Na2PtO2", "space_group": "Immm", "lattice_lengths_A": [3.136, 4.539, 9.351], "face": "(011)", "cells_in_the_ending": 1, "outer_planes_before_relaxing": "Na, O at 0.7 Å, Pt at 1.3 Å, O at 1.9 Å", "on_the_relaxed_bare_face": "each element's outermost atom lies at a depth of 0.0 Å for Na, 0.6 Å for O and 1.2 Å for Pt", "note": "The lattice lengths are the unstrained crystal's, and the bare levels the strained film's.", "hse06_gap_eV": 3.19, "r2scan_rvv10_gap_without_spin_orbit_coupling_eV": 1.97, "spin_orbit_coupling_included": true, "bare_ionisation_energy_eV": 3.03, "bare_electron_affinity_eV": -0.16}, "fit": "6 cells of Na₂PtO₂(011) on 4 of InGaAs₂(100), with [31-1] along [011], in 97.9 Å² and 246 atoms; the film is strained by +4.2% and −3.9% in the plane and −0.3% along its normal", "values": {"valence_offset_eV": 0.14, "conduction_offset_eV": 2.77, "work_of_separation_J_per_m2": 0.47, "shortest_distance_across_A": 2.22, "interface_dipole_eV": -1.77, "alignment": "between types I and II, as the two valence edges are nearly level"}, "standard_errors": {"work_of_separation_J_per_m2": 0.03, "valence_offset_eV": 0.2, "conduction_offset_eV": 0.2, "interface_dipole_eV": 0.24, "shortest_distance_across_A": 0.37}, "definitions": {"valence_offset_eV": "The film's valence edge less the substrate's.", "conduction_offset_eV": "The film's conduction edge less the substrate's.", "work_of_separation_J_per_m2": "The energy to part the interface into two relaxed slabs, with the film still strained.", "shortest_distance_across_A": "The shortest distance between an atom of the substrate and one of the film.", "interface_dipole_eV": "How far joining raises the film's levels against the substrate's, from where a common vacuum level puts them.", "standard_errors": "Rough allowances for tied endings, a field in a slab, charge in r²SCAN's bands or a semimetal's gap on the k-mesh. They aren't statistical, and leave out the method's own error."}, "search": ["the learned potential PET-MAD, with D3's dispersion, relaxed 32 placings of 2 pairs of endings, and has a work of separation of 0.57 J/m² for this one", "InGaAs₂ ends, before relaxing and in one cell of its face, in InAs, GaAs at 2.1 Å", "Na₂PtO₂ ends, before relaxing and in one cell of its face, in Na, O at 0.7 Å, Pt at 1.3 Å, O at 1.9 Å", "InGaAs₂'s indices are on its ordered cell's axes, and its (100) is the (110) face of its parent zincblende"], "other_endings": ["in the same DFT with InGaAs₂ ending in GaAs, InAs at 2.1 Å, which ranks 0.05 J/m² behind: valence offset +0.12 eV, conduction offset +2.75 eV, dipole −2.03 eV and work of separation 0.41 J/m², with a bare ionisation energy of 5.18 eV for InGaAs₂ and Na–As nearest across (its joined cell's furthest atom, of Ga, moved 0.71 Å; less sure, for charge in r²SCAN's own bands)", "another pair of endings ties with the first, in this ranking or in the potential's alone, so its values could have come first"], "bonding": "shortest distance across 2.22 Å (O–In, the film's atom first); contacts within 1.17 times their covalent radii and 0.7 Å of both atoms' shortest: O–In 1.0 per nm² at 2.22 Å, Na–As 5.1 per nm² at 2.78–3.04 Å, Na–In 2.0 per nm² at 3.10–3.35 Å", "structure": {"cell_A": [[4.129, 5.929, 0.0], [-12.386, 5.929, 0.0], [0.0, 0.0, 57.6]], "symbols": "Ga As In As Ga As In As Ga As In As Ga As In As Ga As In As Ga As In As Ga As In As Ga As In As Ga As In As Ga As In As Ga As In As Ga As In As Ga As In As Ga As In As Ga As In As Ga As In As Ga As In As Ga As In As Ga As In As Ga As In As Ga As In As Ga As In As Ga As In As Ga As In As Na O Pt O Na Na O Pt O Na Na O Pt O Na Na O Pt O Na Na O Pt O Na Na O Pt O Na Na O Pt O Na Na O Pt O Na Na O Pt O Na Na O Pt O Na Na O Pt O Na Na O Pt O Na Na O Pt O Na Na O Pt O Na Na O Pt O Na Na O Pt O Na Na O Pt O Na Na O Pt O Na Na O Pt O Na Na O Pt O Na Na O Pt O Na Na O Pt O Na Na O Pt O Na Na O Pt O Na Na O Pt O Na Na O Pt O Na Na O Pt O Na Na O Pt O Na Na O Pt O Na Na O Pt O Na", "substrate_atoms": 96, "positions_from_the_learned_potential_A": [[-6.2, 8.5, 7.37], [-8.26, 7.4, 6.6], [-8.26, 5.96, 8.84], [-6.19, 10.27, 9.03], [-6.19, 8.87, 11.07], [-8.26, 7.49, 11.01], [-8.26, 5.93, 13.11], [-6.19, 10.26, 13.11], [-6.19, 8.89, 15.17], [-8.26, 7.53, 15.17], [-8.26, 5.93, 17.24], [-6.19, 10.26, 17.24], [-6.19, 8.89, 19.3], [-8.26, 7.53, 19.3], [-8.26, 5.93, 21.37], [-6.19, 10.26, 21.37], [-6.19, 8.89, 23.43], [-8.26, 7.53, 23.43], [-8.26, 5.96, 25.49], [-6.2, 10.29, 25.48], [-6.21, 8.94, 27.52], [-8.26, 7.56, 27.62], [-8.17, 5.57, 29.24], [-6.14, 10.06, 29.73], [-2.07, 8.5, 7.37], [-4.13, 7.4, 6.6], [-4.13, 5.96, 8.84], [-6.19, 4.35, 9.03], [-2.06, 8.87, 11.07], [-4.13, 7.49, 11.01], [-4.13, 5.93, 13.11], [-6.19, 4.33, 13.11], [-6.19, 2.96, 15.17], [-4.13, 7.53, 15.17], [-4.13, 5.93, 17.24], [-6.19, 4.33, 17.24], [-6.19, 2.96, 19.3], [-4.13, 7.53, 19.3], [-4.13, 5.93, 21.37], [-6.19, 4.33, 21.37], [-6.19, 2.96, 23.43], [-4.13, 7.53, 23.43], [-4.1, 5.92, 25.45], [-6.19, 4.36, 25.47], [-6.16, 3.03, 27.52], [-4.12, 7.62, 27.5], [-4.1, 5.58, 29.01], [-6.11, 4.12, 29.74], [-10.33, 8.5, 7.37], [-0.0, 1.47, 6.6], [0.0, 0.03, 8.84], [2.06, 4.35, 9.03], [-10.32, 8.87, 11.07], [0.0, 1.56, 11.01], [0.0, 0.0, 13.11], [2.06, 4.33, 13.11], [2.06, 2.96, 15.17], [-0.0, 1.6, 15.17], [0.0, 0.0, 17.24], [2.06, 4.33, 17.24], [2.06, 2.96, 19.3], [-0.0, 1.6, 19.3], [0.0, 0.0, 21.37], [2.06, 4.33, 21.37], [2.06, 2.96, 23.43], [-0.0, 1.6, 23.43], [-0.02, 0.02, 25.51], [2.07, 4.3, 25.53], [2.04, 2.98, 27.62], [-0.01, 1.57, 27.68], [-8.29, 11.53, 29.45], [1.98, 4.17, 29.81], [-2.07, 2.57, 7.37], [-0.0, 7.4, 6.6], [0.0, 5.96, 8.84], [-2.07, 4.35, 9.03], [-2.06, 2.94, 11.07], [0.0, 7.49, 11.01], [0.0, 5.93, 13.11], [-2.06, 4.33, 13.11], [-2.06, 2.96, 15.17], [0.0, 7.53, 15.17], [0.0, 5.93, 17.24], [-2.06, 4.33, 17.24], [-2.06, 2.96, 19.3], [0.0, 7.53, 19.3], [0.0, 5.93, 21.37], [-2.06, 4.33, 21.37], [-2.06, 2.96, 23.43], [0.0, 7.53, 23.43], [0.0, 5.9, 25.45], [-2.06, 4.29, 25.53], [-2.05, 2.98, 27.64], [-0.0, 7.55, 27.53], [-0.11, 5.55, 29.11], [-2.13, 4.14, 29.84], [-1.1, 0.58, 51.0], [-7.55, 11.32, 50.34], [-10.82, 7.16, 49.77], [-9.26, 5.97, 49.22], [-8.77, 10.83, 48.42], [-9.97, 5.85, 47.04], [-8.78, 7.73, 46.27], [-0.35, 0.62, 45.7], [-11.19, 5.36, 45.14], [-10.01, 7.26, 44.38], [-7.79, 11.2, 42.96], [-10.74, 7.17, 42.2], [-9.2, 5.98, 41.63], [-8.34, 7.76, 41.07], [0.41, 0.76, 40.31], [-9.07, 7.67, 38.89], [-0.33, 0.67, 38.13], [-11.16, 5.42, 37.56], [-10.31, 7.18, 37.02], [-8.43, 6.1, 36.23], [-11.04, 7.04, 34.83], [-9.18, 5.93, 34.06], [-8.97, 10.67, 33.55], [0.12, 0.57, 32.91], [-10.45, 5.35, 32.3], [-7.29, 3.54, 51.0], [-1.36, 8.36, 50.34], [-4.63, 4.2, 49.77], [-3.07, 3.0, 49.22], [-2.57, 7.86, 48.42], [-3.77, 2.89, 47.04], [-2.58, 4.77, 46.27], [-6.54, 3.58, 45.7], [-4.99, 2.4, 45.14], [-3.82, 4.29, 44.38], [-1.6, 8.23, 42.96], [-4.55, 4.2, 42.2], [-3.0, 3.02, 41.63], [-2.14, 4.8, 41.07], [-5.79, 3.73, 40.31], [-2.88, 4.7, 38.89], [-6.52, 3.64, 38.13], [-4.97, 2.45, 37.56], [-4.1, 4.22, 37.04], [-2.22, 3.12, 36.21], [-4.78, 4.06, 34.87], [-2.96, 2.96, 34.03], [-2.79, 7.7, 33.55], [-6.06, 3.54, 33.1], [-4.31, 2.47, 32.12], [-1.79, 3.54, 51.0], [0.02, 2.43, 50.34], [0.87, 4.2, 49.77], [-9.95, 8.93, 49.22], [-1.2, 1.93, 48.42], [1.73, 2.89, 47.04], [2.92, 4.77, 46.27], [-1.03, 3.58, 45.7], [0.51, 2.4, 45.14], [1.68, 4.29, 44.38], [-0.22, 2.3, 42.96], [0.95, 4.2, 42.2], [-9.88, 8.95, 41.63], [-9.03, 10.73, 41.07], [-0.28, 3.73, 40.31], [2.63, 4.7, 38.89], [-1.01, 3.64, 38.13], [0.53, 2.45, 37.56], [1.4, 4.22, 37.04], [-9.11, 9.06, 36.23], [0.7, 4.08, 34.87], [-9.86, 8.91, 34.06], [-1.4, 1.77, 33.52], [-0.54, 3.53, 33.04], [1.24, 2.45, 32.16], [-7.98, 6.51, 51.0], [-6.17, 5.4, 50.34], [-5.32, 7.16, 49.77], [-3.76, 5.97, 49.22], [-7.39, 4.9, 48.42], [-4.46, 5.85, 47.04], [-3.27, 7.73, 46.27], [-7.23, 6.55, 45.7], [-5.68, 5.36, 45.14], [-4.51, 7.26, 44.38], [-6.41, 5.27, 42.96], [-5.24, 7.17, 42.2], [-3.69, 5.98, 41.63], [-2.83, 7.76, 41.07], [-6.48, 6.69, 40.31], [-3.56, 7.67, 38.89], [-7.21, 6.6, 38.13], [-5.66, 5.42, 37.56], [-4.8, 7.18, 37.03], [-2.91, 6.1, 36.21], [-5.5, 7.02, 34.84], [-3.67, 5.92, 34.02], [-7.61, 4.73, 33.57], [-6.78, 6.5, 33.01], [-5.01, 5.36, 32.26], [-2.48, 6.51, 51.0], [-0.67, 5.4, 50.34], [0.19, 7.16, 49.77], [1.75, 5.97, 49.22], [-1.88, 4.9, 48.42], [1.04, 5.85, 47.04], [-1.89, 1.8, 46.27], [-1.72, 6.55, 45.7], [-0.18, 5.36, 45.14], [1.0, 7.26, 44.38], [-0.91, 5.27, 42.96], [0.27, 7.17, 42.2], [1.81, 5.98, 41.63], [-1.46, 1.83, 41.07], [-0.97, 6.69, 40.31], [-2.19, 1.74, 38.89], [-1.7, 6.6, 38.13], [-0.15, 5.42, 37.56], [0.71, 7.18, 37.02], [2.59, 6.1, 36.21], [0.0, 7.05, 34.82], [1.84, 5.94, 34.03], [-2.08, 4.74, 33.54], [-1.24, 6.51, 32.98], [0.56, 5.35, 32.26], [-8.67, 9.47, 51.0], [-6.86, 8.36, 50.34], [-6.01, 10.13, 49.77], [-4.45, 8.93, 49.22], [-8.08, 7.86, 48.42], [-5.15, 8.82, 47.04], [-8.09, 4.77, 46.27], [-7.92, 9.51, 45.7], [-6.37, 8.33, 45.14], [-5.2, 10.22, 44.38], [-7.1, 8.23, 42.96], [-5.93, 10.13, 42.2], [-4.38, 8.95, 41.63], [-7.65, 4.8, 41.07], [-7.16, 9.66, 40.31], [-8.38, 4.7, 38.89], [-7.9, 9.57, 38.13], [-6.35, 8.38, 37.56], [-5.48, 10.15, 37.04], [-3.6, 9.05, 36.22], [-6.18, 9.99, 34.88], [-4.36, 8.88, 34.06], [-8.3, 7.7, 33.57], [-7.44, 9.46, 33.07], [-5.69, 8.37, 32.19]], "relaxed_positions_A": [[-6.2, 8.5, 7.37], [-8.26, 7.4, 6.6], [-8.26, 5.96, 8.84], [-6.19, 10.27, 9.03], [-6.19, 8.87, 11.07], [-8.26, 7.49, 11.01], [-8.26, 5.93, 13.11], [-6.19, 10.26, 13.11], [-6.19, 8.89, 15.17], [-8.26, 7.53, 15.17], [-8.26, 5.93, 17.24], [-6.19, 10.26, 17.24], [-6.19, 8.89, 19.3], [-8.26, 7.53, 19.3], [-8.26, 5.93, 21.37], [-6.19, 10.26, 21.37], [-6.19, 8.89, 23.43], [-8.26, 7.53, 23.43], [-8.28, 5.98, 25.54], [-6.23, 10.31, 25.46], [-6.27, 9.03, 27.55], [-8.29, 7.6, 27.64], [-8.23, 5.6, 29.32], [-6.24, 10.13, 29.72], [-2.07, 8.5, 7.37], [-4.13, 7.4, 6.6], [-4.13, 5.96, 8.84], [-6.19, 4.35, 9.03], [-2.06, 8.87, 11.07], [-4.13, 7.49, 11.01], [-4.13, 5.93, 13.11], [-6.19, 4.33, 13.11], [-6.19, 2.96, 15.17], [-4.13, 7.53, 15.17], [-4.13, 5.93, 17.24], [-6.19, 4.33, 17.24], [-6.19, 2.96, 19.3], [-4.13, 7.53, 19.3], [-4.13, 5.93, 21.37], [-6.19, 4.33, 21.37], [-6.19, 2.96, 23.43], [-4.13, 7.53, 23.43], [-4.12, 5.94, 25.48], [-6.22, 4.36, 25.46], [-6.19, 3.03, 27.52], [-4.17, 7.65, 27.51], [-4.13, 5.58, 29.01], [-6.16, 4.13, 29.72], [-10.33, 8.5, 7.37], [-0.0, 1.47, 6.6], [0.0, 0.03, 8.84], [2.06, 4.35, 9.03], [-10.32, 8.87, 11.07], [0.0, 1.56, 11.01], [0.0, 0.0, 13.11], [2.06, 4.33, 13.11], [2.06, 2.96, 15.17], [0.0, 1.6, 15.17], [0.0, 0.0, 17.24], [2.06, 4.33, 17.24], [2.06, 2.96, 19.3], [0.0, 1.6, 19.3], [0.0, 0.0, 21.37], [2.06, 4.33, 21.37], [2.06, 2.96, 23.43], [0.0, 1.6, 23.43], [-0.04, 0.07, 25.61], [2.06, 4.3, 25.52], [1.98, 2.99, 27.63], [-0.02, 1.52, 27.83], [-8.39, 11.72, 30.05], [1.95, 4.2, 29.77], [-2.07, 2.57, 7.37], [-0.0, 7.4, 6.6], [0.0, 5.96, 8.84], [-2.07, 4.35, 9.03], [-2.06, 2.94, 11.07], [0.0, 7.49, 11.01], [0.0, 5.93, 13.11], [-2.06, 4.33, 13.11], [-2.06, 2.96, 15.17], [0.0, 7.53, 15.17], [0.0, 5.93, 17.24], [-2.06, 4.33, 17.24], [-2.06, 2.96, 19.3], [0.0, 7.53, 19.3], [0.0, 5.93, 21.37], [-2.06, 4.33, 21.37], [-2.06, 2.96, 23.43], [0.0, 7.53, 23.43], [-0.01, 5.89, 25.46], [-2.08, 4.28, 25.52], [-2.03, 2.95, 27.65], [-0.02, 7.57, 27.5], [-0.15, 5.56, 29.08], [-2.16, 4.14, 29.82], [-1.04, 0.55, 50.91], [-7.49, 11.29, 50.26], [-10.76, 7.13, 49.69], [-9.2, 5.94, 49.13], [-8.7, 10.8, 48.33], [-9.91, 5.82, 46.95], [-8.71, 7.7, 46.18], [-0.28, 0.59, 45.62], [-11.12, 5.33, 45.05], [-9.95, 7.23, 44.29], [-7.73, 11.17, 42.87], [-10.68, 7.14, 42.11], [-9.13, 5.95, 41.55], [-8.27, 7.73, 40.98], [0.47, 0.73, 40.22], [-9.01, 7.64, 38.8], [-0.26, 0.64, 38.04], [-11.1, 5.39, 37.48], [-10.24, 7.15, 36.92], [-8.37, 6.06, 36.15], [-11.01, 7.03, 34.76], [-9.16, 5.91, 34.02], [-8.97, 10.62, 33.24], [0.05, 0.47, 32.18], [-10.31, 5.29, 32.28], [-7.23, 3.51, 50.91], [-1.29, 8.33, 50.26], [-4.57, 4.17, 49.69], [-3.01, 2.97, 49.13], [-2.51, 7.83, 48.33], [-3.71, 2.86, 46.95], [-2.52, 4.74, 46.18], [-6.48, 3.55, 45.62], [-4.93, 2.37, 45.05], [-3.76, 4.26, 44.29], [-1.53, 8.2, 42.87], [-4.49, 4.17, 42.11], [-2.94, 2.99, 41.55], [-2.08, 4.77, 40.98], [-5.73, 3.7, 40.22], [-2.81, 4.67, 38.8], [-6.46, 3.61, 38.04], [-4.91, 2.42, 37.48], [-4.04, 4.19, 36.94], [-2.17, 3.1, 36.15], [-4.74, 3.98, 34.8], [-2.84, 2.84, 33.97], [-2.79, 7.63, 33.44], [-6.04, 3.48, 33.02], [-4.3, 2.41, 32.08], [-1.72, 3.51, 50.91], [0.08, 2.4, 50.26], [0.94, 4.17, 49.69], [-9.89, 8.9, 49.13], [-1.13, 1.9, 48.33], [1.79, 2.86, 46.95], [2.98, 4.74, 46.18], [-0.97, 3.55, 45.62], [0.57, 2.37, 45.05], [1.75, 4.26, 44.29], [-0.16, 2.27, 42.87], [1.02, 4.17, 42.11], [-9.82, 8.92, 41.55], [-8.96, 10.69, 40.98], [-0.22, 3.7, 40.22], [2.69, 4.67, 38.8], [-0.95, 3.61, 38.04], [0.6, 2.42, 37.48], [1.46, 4.19, 36.92], [-9.05, 9.02, 36.17], [0.7, 4.05, 34.75], [-9.78, 8.94, 34.02], [-1.4, 1.69, 33.18], [-0.49, 3.46, 32.87], [1.37, 2.47, 32.08], [-7.92, 6.47, 50.91], [-6.11, 5.36, 50.26], [-5.26, 7.13, 49.69], [-3.7, 5.94, 49.13], [-7.33, 4.87, 48.33], [-4.4, 5.82, 46.95], [-3.21, 7.7, 46.18], [-7.17, 6.52, 45.62], [-5.62, 5.33, 45.05], [-4.45, 7.23, 44.29], [-6.35, 5.24, 42.87], [-5.18, 7.14, 42.11], [-3.63, 5.95, 41.55], [-2.77, 7.73, 40.98], [-6.41, 6.66, 40.22], [-3.5, 7.64, 38.8], [-7.14, 6.57, 38.04], [-5.6, 5.39, 37.48], [-4.73, 7.15, 36.93], [-2.87, 6.07, 36.12], [-5.48, 6.97, 34.77], [-3.64, 5.83, 33.95], [-7.6, 4.69, 33.48], [-6.76, 6.46, 32.9], [-4.98, 5.31, 32.23], [-2.41, 6.47, 50.91], [-0.61, 5.36, 50.26], [0.25, 7.13, 49.69], [1.81, 5.94, 49.13], [-1.82, 4.87, 48.33], [1.1, 5.82, 46.95], [-1.83, 1.77, 46.18], [-1.66, 6.52, 45.62], [-0.11, 5.33, 45.05], [1.06, 7.23, 44.29], [-0.85, 5.24, 42.87], [0.33, 7.14, 42.11], [1.88, 5.95, 41.55], [-1.39, 1.8, 40.98], [-0.91, 6.66, 40.22], [-2.13, 1.71, 38.8], [-1.64, 6.57, 38.04], [-0.09, 5.39, 37.48], [0.77, 7.15, 36.91], [2.62, 6.06, 36.06], [0.02, 6.97, 34.73], [1.83, 5.87, 33.73], [-2.05, 4.65, 33.43], [-1.25, 6.45, 32.87], [0.47, 5.29, 32.1], [-8.61, 9.44, 50.91], [-6.8, 8.33, 50.26], [-5.94, 10.1, 49.69], [-4.39, 8.9, 49.13], [-8.01, 7.83, 48.33], [-5.09, 8.79, 46.95], [-8.03, 4.74, 46.18], [-7.85, 9.48, 45.62], [-6.31, 8.3, 45.05], [-5.13, 10.19, 44.29], [-7.04, 8.2, 42.87], [-5.86, 10.1, 42.11], [-4.32, 8.92, 41.55], [-7.59, 4.77, 40.98], [-7.1, 9.63, 40.22], [-8.32, 4.67, 38.8], [-7.83, 9.54, 38.04], [-6.28, 8.35, 37.48], [-5.42, 10.12, 36.95], [-3.55, 9.03, 36.14], [-6.17, 9.92, 34.82], [-4.34, 8.84, 33.98], [-8.27, 7.68, 33.46], [-7.38, 9.42, 32.93], [-5.62, 8.32, 32.08]], "largest_force_eV_per_A": 0.016}, "notes_on_the_results": {"warnings": ["In r²SCAN's narrower gaps the two crystals' bands overlap, so charge that passes between them may make the offsets too small."]}, "run_times": ["structure search with the learned potential PET-MAD and D3 (246 atoms): 438 s on 16 vCPUs (AMD EPYC).", "r²SCAN+rVV10 potentials and edges of a bulk crystal in our DFT code, 2 runs (4 to 5 atoms): 5 to 6 s each on 16 vCPUs (AMD EPYC).", "HSE06 band edges of a bulk crystal in our DFT code, 2 runs (4 to 5 atoms): 7 s each on 16 vCPUs (AMD EPYC).", "r²SCAN+rVV10 relaxation of a slab in our DFT code, 5 runs (96 to 246 atoms): 106 to 1,875 s each on 16 vCPUs (AMD EPYC).", "r²SCAN+rVV10 single point of a slab in our DFT code, 2 runs (246 atoms): 268 to 312 s each on 60 vCPUs (AMD EPYC).", "r²SCAN+rVV10 single point of a slab in our DFT code, 3 runs (96 to 150 atoms): 113 to 129 s each on 16 vCPUs (AMD EPYC, Intel Xeon)."]}